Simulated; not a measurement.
{"material": "Pm-3m NiAl(110) on I-42d CdSiAs₂(110)", "family": "metals on semiconductors and insulators", "design": {"substrate": "CdSiAs2", "film": "NiAl", "fit": 1}, "method": "One abrupt interface between two stoichiometric slabs in vacuum, at 0 K, with the film strained to the substrate. Indices are on the axes of each space group's standard setting. Each crystal was relaxed beforehand in r²SCAN+rVV10 in VASP. The learned potential PET-MAD ranked its faces and endings, and with D3 chose the arrangement, and but for magnetic metals and some other magnets set the film's thinning and inner displacements and each slab's far face, which DFT holds as they are. r²SCAN+rVV10 in our DFT code (PAW, 480 eV, dipole correction) relaxed up to 6 Å on each side of the interface, and the same atoms of each slab alone, for up to three pairs of endings. The values are those of the pair with the highest work of separation less the cost of its two cuts, which is the potential's less what the bare slabs gain in DFT. Band edges are those of the unstrained bulk crystals in HSE06, plus any spin–orbit shift from r²SCAN in VASP, lined up by the atoms' potentials in each slab's middle, and followed to the interface along any field there.", "check_against_measurements": {"summary": "The barriers were compared with published measurements on 249 pairs, whatever face was measured and with a pair's two barriers related by its measured gap, and were 0.45 eV off for electrons and 0.53 for holes (root mean square), with the largest misses on wide gaps. Their differences between two substrates under one metal beat predicting none, though for electrons only narrowly without the gaps of over 5 eV, but those between two metals on one substrate didn't: they were 0.44 eV off against 0.38, though 70% of those measured at 0.2 eV or more had the right sign. The works were compared with those of 62 pairs, mostly from liquid drops on ceramics or glass and then raised by 28% (the median by which the solid metals' calculated surface energies exceed their liquids' measured surface tensions), and were 0.76 J/m² too high on average, most of all on nitrides, SiC and diamond, and their differences were worse than predicting none (1.04 against 0.54 J/m²). The dipole is unchecked. Where two metals' barriers were calculated to differ by 0.65 eV or more, the measured difference was typically a third of that, so a ranking of metals is the calculation's, and may not hold in real contacts. The 25 electron barriers that were calculated at 0.6 eV or less, with 1.5 eV or more for holes, were 0.5 eV too low on average. About a fifth of the library was added after this comparison: most of its magnets, ordered alloys and semimetals, every crystal of over 24 atoms, and those with Pr, Nd or a noble gas. Eleven electron barriers with those metals, seven of them Cr's, were then 0.77 eV off, or 0.43 without Cr on BN, which was 2.2 eV too low. Three more were stopped unfinished.", "properties": {"electron barrier": {"bar": "missed, with an error in a change of substrate of 0.63 eV, against a bar of 0.40 and 1.31 for predicting no change", "least_change_taken_as_resolved": "0.65 eV"}, "hole barrier": {"bar": "missed, with an error in a change of substrate of 0.80 eV, against a bar of 0.40 and 1.71 for predicting no change", "least_change_taken_as_resolved": "0.8 eV"}}, "failed": {"a barrier's change between two metals on one substrate": "an error of 0.44 eV, against a bar of 0.40 and 0.38 for predicting no change", "work of separation": "an error in a change of 1.04 J/m², against a bar of 0.45 and 0.54 for predicting no change"}}, "known_limit": "Against measurements of liquid metals on crystals with a gap, this method's works of separation did worse than predicting no change. They are those of ideal, clean faces, and can be many times the measured ones, above all on diamond, SiC and nitrides. Our DFT code often warns that a k-mesh, which is shifted off Γ, lacks the crystal's symmetry. For 107 bulk crystals with that warning, the HSE06 gaps were within 0.1 eV of VASP's. Its effect on the slabs is untested.", "warnings": ["Nothing tests how far the two crystals would react in time, or whether this interface could be grown. Other faces, endings or oxygen contents can give very different values."], "substrate": {"formula": "CdSiAs2", "space_group": "I-42d", "lattice_lengths_A": [5.9, 5.9, 10.918], "face": "(110)", "cells_in_the_ending": 1, "outer_planes_before_relaxing": "CdSiAs, As at 0.3 Å, CdSiAs at 2.2 Å, As at 2.4 Å", "on_the_relaxed_bare_face": "each element's outermost atom lies at a depth of 0.0 Å for As, 0.9 Å for Cd and 1.0 Å for Si", "hse06_gap_eV": 1.45, "r2scan_rvv10_gap_without_spin_orbit_coupling_eV": 1.13, "spin_orbit_coupling_included": true, "bare_ionisation_energy_eV": 5.32, "bare_electron_affinity_eV": 3.86}, "film": {"formula": "NiAl", "space_group": "Pm-3m", "lattice_lengths_A": [2.857, 2.857, 2.857], "face": "(110)", "cells_in_the_ending": 1, "outer_planes_before_relaxing": "NiAl, NiAl at 2.0 Å", "on_the_relaxed_bare_face": "each element's outermost atom lies at a depth of 0.0 Å for Al and 0.2 Å for Ni", "note": "The lattice lengths are the unstrained crystal's, and the bare levels the strained film's.", "bare_work_function_eV": 4.87}, "fit": "4 cells of NiAl(110) on 1 of CdSiAs₂(110), with [1-1-2] along [1-11], in 45.5 Å² and 92 atoms; the film is strained by +3.2% and −4.5% in the plane and +1.7% along its normal", "values": {"electron_barrier_eV": 0.58, "hole_barrier_eV": 0.87, "work_of_separation_J_per_m2": 1.52, "shortest_distance_across_A": 2.27, "interface_dipole_eV": 0.42}, "standard_errors": {}, "definitions": {"electron_barrier_eV": "The substrate's conduction edge less the Fermi level.", "hole_barrier_eV": "The Fermi level less the substrate's valence edge.", "work_of_separation_J_per_m2": "The energy to part the interface into two relaxed slabs, with the film still strained.", "shortest_distance_across_A": "The shortest distance between an atom of the substrate and one of the film.", "interface_dipole_eV": "How far joining raises the film's levels against the substrate's, from where a common vacuum level puts them."}, "search": ["the learned potential PET-MAD, with D3's dispersion, relaxed 32 placings, and has a work of separation of 1.53 J/m² for this one", "CdSiAs₂ ends, before relaxing and in one cell of its face, in CdSiAs, As at 0.3 Å, CdSiAs at 2.2 Å, As at 2.4 Å", "NiAl ends, before relaxing and in one cell of its face, in NiAl, NiAl at 2.0 Å"], "other_endings": [], "bonding": "shortest distance across 2.27 Å (Ni–Si, the film's atom first); contacts within 1.17 times their covalent radii and 0.7 Å of both atoms' shortest: Ni–Si 4.4 per nm² at 2.27–2.59 Å, Al–As 6.6 per nm² at 2.49–2.76 Å, Al–Si 2.2 per nm² at 2.60 Å, Ni–As 4.4 per nm² at 2.61–2.64 Å, Ni–Cd 4.4 per nm² at 2.66–2.76 Å, Al–Cd 2.2 per nm² at 2.77 Å", "structure": {"cell_A": [[6.871, 0.0, 0.0], [-1.804, 6.629, 0.0], [0.0, 0.0, 48.0]], "symbols": "As Cd Si As As Cd Si As As Cd Si As As Cd Si As As Cd Si As As Cd Si As As Cd Si As As Cd Si As As Cd Si As As Cd Si As As Cd Si As Ni Al Ni Al Ni Al Ni Al Ni Al Ni Al Ni Al Ni Al Ni Al Ni Al Ni Al Ni Al Ni Al Ni Al Ni Al Ni Al Ni Al Ni Al Ni Al Ni Al Ni Al Ni Al Ni Al Ni Al", "substrate_atoms": 44, "positions_from_the_learned_potential_A": [[2.68, 6.02, 7.1], [2.22, 3.59, 7.99], [6.37, 0.14, 8.05], [-0.19, 2.44, 7.59], [-0.79, 5.72, 9.48], [1.73, 6.61, 9.57], [5.93, 3.35, 9.64], [3.7, 2.6, 9.9], [0.25, 2.64, 11.58], [0.02, 0.02, 11.77], [2.5, 3.31, 11.78], [2.62, 5.67, 11.91], [3.52, 2.35, 13.68], [-0.9, 3.31, 13.85], [3.44, -0.0, 13.85], [-0.62, 5.93, 14.01], [2.82, 5.93, 15.76], [2.53, 3.31, 15.93], [0.0, -0.0, 15.93], [0.08, 2.35, 16.1], [-0.82, 5.67, 17.85], [3.44, -0.0, 18.02], [-0.9, 3.31, 18.02], [3.72, 2.62, 18.19], [0.28, 2.62, 19.93], [0.0, -0.0, 20.1], [2.53, 3.31, 20.1], [2.61, 5.67, 20.27], [3.52, 2.35, 22.02], [-0.9, 3.31, 22.19], [3.44, -0.0, 22.19], [-0.62, 5.93, 22.36], [2.84, 5.9, 24.07], [2.54, 3.28, 24.29], [6.86, 0.02, 24.25], [0.08, 2.37, 24.47], [-0.8, 5.68, 26.16], [3.44, 0.08, 26.22], [5.92, 3.33, 26.37], [3.69, 2.64, 26.58], [0.27, 2.63, 28.29], [5.07, 6.47, 28.4], [2.55, 3.21, 28.62], [2.47, 5.7, 28.53], [-0.35, 2.06, 40.78], [4.17, 1.23, 40.9], [5.25, 0.4, 38.76], [5.43, 2.88, 38.81], [-0.36, 2.05, 36.76], [4.16, 1.22, 36.75], [5.26, 0.42, 34.7], [5.44, 2.88, 34.72], [-0.4, 2.02, 32.65], [4.15, 1.2, 32.61], [5.19, 0.31, 30.58], [5.4, 2.85, 30.53], [1.82, 0.4, 40.78], [4.53, 6.2, 40.9], [-1.25, 5.37, 38.76], [0.73, 1.23, 38.81], [1.81, 0.39, 36.76], [4.53, 6.19, 36.75], [-1.26, 5.36, 34.72], [0.73, 1.23, 34.71], [1.83, 0.39, 32.7], [4.5, 6.18, 32.69], [-1.25, 5.35, 30.76], [0.73, 1.17, 30.7], [4.35, 3.72, 40.78], [2.0, 2.89, 40.9], [3.08, 2.06, 38.76], [3.26, 4.54, 38.81], [4.35, 3.71, 36.76], [2.0, 2.88, 36.75], [3.08, 2.05, 34.68], [3.26, 4.55, 34.71], [4.35, 3.69, 32.69], [1.97, 2.87, 32.65], [3.06, 2.13, 30.56], [3.31, 4.53, 30.72], [2.18, 5.38, 40.78], [-0.17, 4.55, 40.9], [0.91, 3.71, 38.76], [1.1, 6.2, 38.81], [2.18, 5.36, 36.76], [-0.17, 4.54, 36.75], [0.93, 3.73, 34.71], [1.1, 6.2, 34.72], [2.14, 5.35, 32.64], [-0.18, 4.51, 32.68], [0.81, 3.62, 30.6], [1.02, 6.19, 30.54]], "relaxed_positions_A": [[2.68, 6.02, 7.1], [2.22, 3.59, 7.99], [6.37, 0.14, 8.05], [-0.19, 2.44, 7.59], [-0.79, 5.72, 9.48], [1.73, 6.61, 9.57], [5.93, 3.35, 9.64], [3.7, 2.6, 9.9], [0.25, 2.64, 11.58], [0.02, 0.02, 11.77], [2.5, 3.31, 11.78], [2.62, 5.67, 11.91], [3.52, 2.35, 13.68], [-0.9, 3.31, 13.85], [3.44, 0.0, 13.85], [-0.62, 5.93, 14.01], [2.82, 5.93, 15.76], [2.53, 3.31, 15.93], [0.0, 0.0, 15.93], [0.08, 2.35, 16.1], [-0.82, 5.67, 17.85], [3.44, 0.0, 18.02], [-0.9, 3.31, 18.02], [3.72, 2.62, 18.19], [0.28, 2.62, 19.93], [0.0, 0.0, 20.1], [2.53, 3.31, 20.1], [2.61, 5.67, 20.27], [3.52, 2.35, 22.02], [-0.9, 3.31, 22.19], [3.44, 0.0, 22.19], [-0.62, 5.93, 22.36], [2.83, 5.89, 24.07], [2.5, 3.27, 24.29], [6.85, 0.01, 24.26], [0.03, 2.36, 24.47], [-0.82, 5.66, 26.17], [3.43, 0.08, 26.23], [5.87, 3.31, 26.37], [3.63, 2.64, 26.59], [0.21, 2.61, 28.31], [5.04, 6.43, 28.42], [2.5, 3.2, 28.65], [2.42, 5.68, 28.54], [-0.33, 2.04, 40.8], [4.19, 1.21, 40.92], [5.27, 0.37, 38.78], [5.45, 2.86, 38.83], [-0.34, 2.03, 36.78], [4.18, 1.2, 36.77], [5.29, 0.41, 34.7], [5.47, 2.87, 34.72], [-0.34, 2.03, 32.64], [4.19, 1.21, 32.62], [5.24, 0.32, 30.61], [5.44, 2.84, 30.52], [1.84, 0.38, 40.8], [4.55, 6.18, 40.92], [-1.24, 5.35, 38.78], [0.75, 1.2, 38.83], [1.83, 0.37, 36.78], [4.55, 6.17, 36.77], [-1.23, 5.34, 34.73], [0.76, 1.22, 34.72], [1.87, 0.4, 32.7], [4.55, 6.2, 32.7], [-1.22, 5.34, 30.77], [0.77, 1.16, 30.7], [4.37, 3.7, 40.8], [2.02, 2.87, 40.92], [3.1, 2.03, 38.78], [3.28, 4.52, 38.83], [4.37, 3.68, 36.78], [2.01, 2.86, 36.77], [3.11, 2.04, 34.7], [3.3, 4.53, 34.72], [4.4, 3.69, 32.67], [2.02, 2.88, 32.66], [3.09, 2.14, 30.57], [3.34, 4.54, 30.71], [2.2, 5.35, 40.8], [-0.15, 4.52, 40.92], [0.93, 3.69, 38.78], [1.12, 6.18, 38.83], [2.2, 5.34, 36.78], [-0.15, 4.51, 36.77], [0.96, 3.72, 34.72], [1.13, 6.19, 34.74], [2.2, 5.37, 32.66], [-0.12, 4.52, 32.68], [0.87, 3.61, 30.63], [1.06, 6.19, 30.56]], "largest_force_eV_per_A": 0.013}, "run_times": ["structure search with the learned potential PET-MAD and D3 (92 atoms): 123 s on 16 vCPUs (AMD EPYC).", "r²SCAN+rVV10 potentials and edges of a bulk crystal in our DFT code (8 atoms): 9 s on 16 vCPUs (Intel Xeon).", "HSE06 band edges of a bulk crystal in our DFT code (8 atoms): 12 s on 16 vCPUs (AMD EPYC).", "r²SCAN+rVV10 relaxation of a slab in our DFT code, 3 runs (44 to 92 atoms): 50 to 411 s each on 16 vCPUs (Intel Xeon).", "r²SCAN+rVV10 single point of a slab in our DFT code, 3 runs (44 to 92 atoms): 99 to 451 s each on 16 vCPUs (Intel Xeon)."]}